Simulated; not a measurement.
{"film": "amorphous InGaZnO₄", "defect": "one added O", "series": "Added O atoms in amorphous InGaZnO₄, from site to site", "method": "Plane-wave PAW DFT in our DFT code, at the one k-point (¼, ¼, ¼) and at the film's own fixed lattice. r²SCAN found the structures, with the middle of a smooth cutoff at 330 eV in the searches and then at 540 eV. HSE06, DD-PBE0 and HISS are single points at those structures, at 510 eV. DD-PBE0 has 1/ε∞ = 0.276 of exact exchange, by the film's calculated ε∞, and HISS is a double range-separated hybrid. An even number of electrons was relaxed without spin, and then tested for a lower magnetic state in r²SCAN, but in the hybrids only at a peroxide's saddles with a narrow gap. \"HSE06, relaxed\" is no single point, but has each structure converged again in HSE06. At each charge DFT relaxed starting structures about the site. Where a first round of those gave a form of the wanted sort, with an even number of electrons, a learned potential proposed more. The lowest form of that sort was taken, which needn't be the lowest in the cell. Where hops were searched, it then settled, step by step, into any lower minimum that it reaches with its charge kept, either over less than 0.2 eV or, if that minimum is no hop away, by a way no higher than its lowest hop. The film wasn't annealed about it. At −2 the added O is an oxide ion like the rest, and is taken to be the one that is left over when all O are matched to the perfect film's sites by the least movement. At 0 two O are bonded, as a peroxide. The first starts lay within about 3.5 Å of the chosen O, and were followed wherever they relaxed to. The charge −1, which has one hole within 4.2 Å of the added O, was searched from their forms. A single hole counts as trapped if two atoms have at least 0.45 of its spin in r²SCAN, by Hirshfeld's moments. r²SCAN tends to spread a hole, and to distort the film too little about it. It may find none where a hybrid would, and the hybrids' single points may bind one too weakly. That, or a missed form, would make the correlation energy U too low. So a hole was also relaxed in HSE06 directly, with the metals pushed back from one O near the defect, and the spin set there. It began from r²SCAN's lowest minimum, or from the form with no hole, and r²SCAN's starts may include its result. In \"HSE06, relaxed\", levels and comparisons between sites take the lower of the two forms, unless that hole went over 4.2 Å away. Where it's over 0.1 eV the lower, those comparisons leave out the other methods' values that involve this charge, as a film's means always do. They leave out those values in every method where HSE06's hole didn't stay at the defect, and r²SCAN's lies over 0.2 eV above one that spread or went elsewhere. A hop moves the defect by over 1.5 Å, or changes which anions are bonded to each other. It keeps its charge all the way, and in r²SCAN has a barrier back of at least 0.15 eV. Ways on which the charge leaves for a band weren't aimed at, and don't count. An oxide ion often moves by pushing on the next, so any O within 3 Å of it may make that move. But where the spare's own place moves no more than 1.5 Å, it's called a rearrangement, and isn't ranked among the ion's hops. A peroxide's paths were searched without spin, so a lower one on which its two holes part would be missed. A hop's barrier is r²SCAN's highest saddle over the start, with no zero-point energy or correction for images. Where it has several, those within 0.1 eV of that one were tested too, and some lower ones, as where its prefactor is large. So was every saddle at which a peroxide's bond is over 1.6 Å long, or shared with a third O, as the hybrids raise those. Its rate adds the waiting time over any of them that lengthens the wait by a quarter or more in some method. An untested one may still be the slowest. A rate is along that one way, and counts no time in any minimum but the start. A hop's end may fall further. A single hop may be undone, so these aren't the activation energies of diffusion. Climbing-image nudged elastic bands (NEBs) ran towards the likeliest neighbouring minima. A saddle was sought at each hump, and any that converged was relaxed down both sides, until saddles, or NEBs with no hump, joined the two ends, or a few rounds had run. The lowest hops found are given, with each sort of end in turn. Rates are from harmonic transition-state theory with quantum modes and no thermal expansion, times Skodje and Truhlar's tunnelling factor for a parabolic barrier. A prefactor is one saddle's rate divided by exp(−barrier/kT), so it includes the zero-point energy, which the barrier leaves out. Every method's rate has r²SCAN's prefactor, in which any other mode within 15 cm⁻¹ of zero counts as 15. The modes are the whole cell's, at the lower cutoff. Structures and charges are r²SCAN's. A way that was still unjoined after a few rounds of NEBs was dropped, unless those put it under every joined hop, in which case more were run. In, Ga and Zn count as bonded to O, F or N within 2.65, 2.35 and 2.5 Å, and to Cl within 0.35 more. Two anions are bonded within 2.1 Å, or 2.3 with Cl. A metal's count of O leaves out an added O₂. Its bond to O is broken or made if it passes that length by 0.15 Å on both sides.", "film's_making": "The film is modelled by 8 cubic, periodic and stoichiometric cells of 168 atoms, with no surface and no hydrogen of their own. A learned potential cooled each from a melt, at 10 K/ps from 1,900 to 700 K, at no pressure. r²SCAN relaxed the cells to zero pressure, though a cube keeps a shear stress of about 1 GPa, and aged them: it put a vacancy (neutral, and +2) or a proton at each O, or a hydride beside each metal atom, relaxed, undid that and relaxed again, and kept any form that was over 0.04 eV lower with no O–O or metal–metal bond. A wider search can still find lower ones. A sputtered or ALD film isn't made so, and its structure may differ.", "known_errors": "At 14 sites of seven such defects in two compositions, r²SCAN's search was repeated with about twice the starts and paths. Two, of F and Cl in an O's place, found lower starts and hadn't ended. Of the others' 14 lowest barriers, eight stayed within 0.05 eV, and six fell, by 3 to 23%, so a lower hop is often missed. Converged again in cells four times as large, in r²SCAN at the lower cutoff, 13 barriers moved by 0.06 eV (root mean square; 4% of their mean), and one of them by about 20%. Another, which moves 26 atoms, didn't converge there. At the same structures, 94 r²SCAN barriers, none of them O₂'s, differed in VASP by 0.05 eV (root mean square; 4% of their mean), and the oxide ion's by 9%. Against the RPA at the same structures, 131 barriers of F, Cl, N₂ and the oxide ion differed by 8% in r²SCAN, 4% in HSE06, 5% in DD-PBE0 and 14% in HISS (root mean squares, over their mean of 1.3 eV). But 31 of a peroxide were on average 5% under the RPA's in r²SCAN, and 28% over it in HSE06, 33% in DD-PBE0 and 55% in HISS. These defects' prefactors weren't tested, and nor was the harmonic approximation.", "lab_check": "We know of no measured barrier or rate that is surely this defect's, so these values are unchecked.", "cell": {"atoms": "In24 Ga24 Zn24 O96", "side_Å": 12.93, "film's_density_g/cm³": 5.84}, "site": "cell 1, site 97, an O that was chosen at random, apart from its cell's others", "charges": [{"charge": "−2", "start": {"it_is": "an oxide ion", "its_anions": [{"atom": "O", "its_metals_(and_how_many_O_each_has)": "Ga at 1.88 Å (4 O), In at 2.16 Å (6 O), In at 2.17 Å (5 O)", "Bader_charge_e": -1.29}]}, "other_charges'_lowest_forms,_with_electrons_at_the_conduction_edge": {"0": {"away_Å": 4.6, "over_this_start,_with_that_move_but_no_barrier_eV": {"r²SCAN": 1.7, "HSE06": 2.01, "DD-PBE0": 2.83, "HISS": 2.89, "HSE06, relaxed": 2.07}}, "−1": {"away_Å": 4.6, "over_this_start,_with_that_move_but_no_barrier_eV": {"r²SCAN": 1.26, "HSE06": 1.58, "DD-PBE0": 1.98, "HISS": 2.03, "HSE06, relaxed": 1.62}}}, "search": "22 relaxations at neighbouring places, 18 NEBs and 24 saddles, some of which may be the same", "hops": [{"hop": "the spare oxide ion moves on", "the_spare's_place_moves,_whichever_O_takes_it,_by_Å": 6.03, "saddles_on_the_way": 1, "film's_change": {"furthest_move": "O by 2.04 Å", "move_over_0.5_Å": "5 O, 2 Ga and 1 In", "bonds_broken": "4 In–O and 1 Ga–O", "bonds_made": "4 In–O and 3 Ga–O"}, "saddle": {"its_unstable_mode_moves_most": "O", "moving_O's_metals": "Ga at 1.86 Å (5 O), Zn at 2.08 Å (5 O), Ga at 2.33 Å (5 O), In at 2.35 Å (6 O)", "atoms_within_3.5_Å_of_the_moving_O_xyz": "O 0.00 0.00 0.00; Ga 1.38 -1.18 0.42; Zn -0.81 0.44 1.86; Ga 1.65 1.28 -1.05; In -1.39 -1.85 -0.42; O 0.35 -1.27 2.21; O 0.95 2.57 0.08; O -1.70 -0.60 -2.07; O 2.58 -0.33 -0.91; O 0.73 -2.58 -0.68; O -1.92 1.88 1.12; Ga -0.94 2.84 -0.06; O 0.94 1.09 -2.77; Ga -0.29 -0.25 -3.16; O 1.01 1.32 2.78; O 2.72 -0.82 1.68; O -1.36 2.60 -1.83; Zn -2.80 1.02 -1.81", "imaginary_wavenumber_cm⁻¹": 88}, "end": {"it_is": "an oxide ion", "its_anions": [{"atom": "O", "its_metals_(and_how_many_O_each_has)": "Ga at 1.84 Å (5 O), Ga at 1.87 Å (5 O), Zn at 2.22 Å (5 O)", "Bader_charge_e": -1.33}]}, "end_over_the_start_eV": {"r²SCAN": 0.58, "HSE06": 0.61, "DD-PBE0": 0.64, "HISS": 0.83, "HSE06, relaxed": 0.62}, "barrier_eV": {"r²SCAN": 0.98, "HSE06": 1.04, "DD-PBE0": 1.08, "HISS": 1.32, "HSE06, relaxed": 1.04}, "barrier's_range_across_methods": {"eV": 0.34, "percent_of_their_mean": 31}, "zero-point_change_eV": -0.04, "rates": {"100 °C": {"prefactor_THz": 4.0, "log10_of_the_rate_per_second": {"r²SCAN": -0.6, "HSE06": -1.4, "DD-PBE0": -1.9, "HISS": -5.2, "HSE06, relaxed": -1.4}, "range_in_decades": 4.6}, "250 °C": {"prefactor_THz": 3.1, "log10_of_the_rate_per_second": {"r²SCAN": 3.1, "HSE06": 2.5, "DD-PBE0": 2.1, "HISS": -0.2, "HSE06, relaxed": 2.5}, "range_in_decades": 3.3}, "400 °C": {"prefactor_THz": 2.8, "log10_of_the_rate_per_second": {"r²SCAN": 5.1, "HSE06": 4.7, "DD-PBE0": 4.4, "HISS": 2.6, "HSE06, relaxed": 4.7}, "range_in_decades": 2.6}}}, {"hop": "the spare oxide ion moves on", "the_spare's_place_moves,_whichever_O_takes_it,_by_Å": 2.04, "saddles_on_the_way": 4, "film's_change": {"furthest_move": "O by 2.04 Å", "move_over_0.5_Å": "9 O, 2 Ga, 2 In and 1 Zn", "bonds_broken": "4 In–O, 2 Ga–O and 2 Zn–O", "bonds_made": "3 In–O, 3 Ga–O and 2 Zn–O"}, "saddle": {"its_unstable_mode_moves_most": "O", "moving_O's_metals": "In at 2.03 Å (5 O), In at 2.04 Å (5 O)", "atoms_within_3.5_Å_of_the_moving_O_xyz": "O 0.00 0.00 0.00; In 1.87 0.63 -0.47; In -0.96 0.47 1.74; O -1.84 1.75 -1.17; O 1.91 -1.04 -1.82; Ga -2.00 0.24 -2.15; O 1.15 2.67 -0.62; Ga -0.32 2.56 -1.65; O 1.06 1.01 2.71; O -0.85 -1.53 2.68; O -0.70 -0.59 -3.34; O -1.02 2.60 2.06; O -3.06 0.41 1.61", "imaginary_wavenumber_cm⁻¹": 39}, "end": {"it_is": "an oxide ion", "its_anions": [{"atom": "O", "its_metals_(and_how_many_O_each_has)": "Ga at 1.86 Å (4 O), In at 2.12 Å (5 O), In at 2.14 Å (6 O)", "Bader_charge_e": -1.3}]}, "end_over_the_start_eV": {"r²SCAN": -0.18, "HSE06": -0.17, "DD-PBE0": -0.16, "HISS": -0.12, "HSE06, relaxed": -0.16}, "barrier_eV": {"r²SCAN": 0.98, "HSE06": 1.02, "DD-PBE0": 1.04, "HISS": 1.15, "HSE06, relaxed": 1.02}, "barrier's_range_across_methods": {"eV": 0.17, "percent_of_their_mean": 16}, "zero-point_change_eV": -0.02, "rates": {"100 °C": {"prefactor_THz": 2.9, "log10_of_the_rate_per_second": {"r²SCAN": -0.8, "HSE06": -1.3, "DD-PBE0": -1.5, "HISS": -3.1, "HSE06, relaxed": -1.3}, "range_in_decades": 2.3}, "250 °C": {"prefactor_THz": 2.7, "log10_of_the_rate_per_second": {"r²SCAN": 3.0, "HSE06": 2.6, "DD-PBE0": 2.4, "HISS": 1.3, "HSE06, relaxed": 2.6}, "range_in_decades": 1.6}, "400 °C": {"prefactor_THz": 2.6, "log10_of_the_rate_per_second": {"r²SCAN": 5.1, "HSE06": 4.8, "DD-PBE0": 4.7, "HISS": 3.8, "HSE06, relaxed": 4.8}, "range_in_decades": 1.3}}, "notes": ["Much of the cell rearranges on the way, so its barrier and prefactor may depend strongly on the cell's size."]}], "barriers_of_the_other_hops_that_were_found,_in_r²SCAN_at_the_lower_cutoff_eV": [1.1, 1.17, 1.36, 1.47, 1.63], "notes": ["r²SCAN's search also met a minimum 0.24 eV under the start, with the defect 2.1 Å away and 18 of the atoms moved by over 0.5 Å. That may be a gain of the film's own."]}, {"charge": "0", "start": {"it_is": "a peroxide ion", "bonds": ["O–O at 1.477 Å"], "its_anions": [{"atom": "O", "its_metals_(and_how_many_O_each_has)": "Ga at 1.91 Å (5 O), Ga at 2.08 Å (6 O)", "Bader_charge_e": -0.73}, {"atom": "O", "its_metals_(and_how_many_O_each_has)": "Zn at 2.00 Å (4 O), In at 2.17 Å (5 O)", "Bader_charge_e": -0.7}]}, "other_charges'_lowest_forms,_with_electrons_at_the_conduction_edge": {"−1": {"away_Å": 2.4, "over_this_start,_with_that_move_but_no_barrier_eV": {"r²SCAN": -0.44, "HSE06": -0.43, "DD-PBE0": -0.85, "HISS": -0.85, "HSE06, relaxed": -0.44}}, "−2": {"away_Å": 4.6, "over_this_start,_with_that_move_but_no_barrier_eV": {"r²SCAN": -1.7, "HSE06": -2.01, "DD-PBE0": -2.83, "HISS": -2.89, "HSE06, relaxed": -2.07}}}, "search": "36 relaxations at neighbouring places, 15 NEBs and 17 saddles, some of which may be the same", "hops": [{"hop": "the O–O bond passes to another pair of O", "saddles_on_the_way": 2, "film's_change": {"furthest_move": "O by 2.11 Å", "move_over_0.5_Å": "4 O", "bonds_broken": "1 In–O, 1 Ga–O and 1 Zn–O", "bonds_made": "1 In–O, 1 Ga–O and 2 Zn–O"}, "saddle": {"its_unstable_mode_moves_most": "O", "bonds": ["O–O at 1.739 Å", "O–O at 2.062 Å"], "its_anions": [{"atom": "O", "its_metals_(and_how_many_O_each_has)": "Zn at 1.92 Å (4 O), Ga at 2.02 Å (6 O), In at 2.08 Å (4 O)", "Bader_charge_e": -0.92}, {"atom": "O", "its_metals_(and_how_many_O_each_has)": "Ga at 1.96 Å (6 O), Ga at 2.17 Å (6 O)", "Bader_charge_e": -0.67}, {"atom": "O", "its_metals_(and_how_many_O_each_has)": "Ga at 1.92 Å (6 O), Zn at 1.93 Å (4 O), In at 2.11 Å (5 O)", "Bader_charge_e": -1.14}], "moving_O's_metals": "Ga at 1.96 Å (6 O), Ga at 2.17 Å (6 O)", "atoms_within_3.5_Å_of_the_moving_O_xyz": "O 0.00 0.00 0.00; O 0.63 -1.58 0.35; Ga 1.72 -0.40 -0.86; O -0.45 1.99 -0.26; Ga -1.78 0.79 -0.95; Zn 0.08 -1.61 2.19; O 2.77 0.35 0.55; O 0.83 -1.58 -2.28; O 1.71 1.04 -2.18; O -2.72 -0.96 -1.02; In -0.20 -2.87 -1.05; O -2.78 1.13 0.76; O 0.76 -0.02 3.02; Zn 0.95 2.70 -1.38; O -1.45 0.53 -2.81; In -1.40 2.54 1.55; O -1.78 -1.66 2.44", "imaginary_wavenumber_cm⁻¹": 232}, "end": {"it_is": "a peroxide ion", "bonds": ["O–O at 1.539 Å"], "its_anions": [{"atom": "O", "its_metals_(and_how_many_O_each_has)": "Ga at 1.89 Å (6 O), In at 2.52 Å (5 O)", "Bader_charge_e": -0.69}, {"atom": "O", "its_metals_(and_how_many_O_each_has)": "Zn at 1.94 Å (4 O), In at 2.09 Å (5 O), Ga at 2.31 Å (6 O)", "Bader_charge_e": -0.73}]}, "end_over_the_start_eV": {"r²SCAN": 0.77, "HSE06": 0.71, "DD-PBE0": 0.71, "HISS": 0.74}, "barrier_eV": {"r²SCAN": 1.05, "HSE06": 1.31, "DD-PBE0": 1.36, "HISS": 1.56, "HSE06, relaxed": 1.35}, "barrier's_range_across_methods": {"eV": 0.51, "percent_of_their_mean": 38}, "zero-point_change_eV": -0.03, "other_saddles_that_slow_it": [{"over_r²SCAN's_highest_eV": {"r²SCAN": 0.0, "HSE06": -0.2, "DD-PBE0": -0.24, "HISS": -0.35}, "imaginary_wavenumber_cm⁻¹": 88, "zero-point_change_eV": -0.03, "prefactor_THz": {"100 °C": 33.0, "250 °C": 30.0, "400 °C": 30.0}}], "rates": {"100 °C": {"prefactor_THz": 38.0, "log10_of_the_rate_per_second": {"r²SCAN": -1.0, "HSE06": -4.2, "DD-PBE0": -4.7, "HISS": -7.5, "HSE06, relaxed": -4.6}, "range_in_decades": 6.5}, "250 °C": {"prefactor_THz": 34.0, "log10_of_the_rate_per_second": {"r²SCAN": 3.1, "HSE06": 0.9, "DD-PBE0": 0.5, "HISS": -1.5, "HSE06, relaxed": 0.6}, "range_in_decades": 4.6}, "400 °C": {"prefactor_THz": 33.0, "log10_of_the_rate_per_second": {"r²SCAN": 5.3, "HSE06": 3.7, "DD-PBE0": 3.4, "HISS": 1.8, "HSE06, relaxed": 3.4}, "range_in_decades": 3.5}}, "notes": ["At the end, relaxing in HSE06 led to another structure, with a move of 0.8 Å, so that has no value.", "Its rates count the other saddle given too, while the barrier and the prefactor beside them are those of r²SCAN's highest alone. A height over it is from single points at both saddles, as the search left them, with spin tested only at a narrow gap. Relaxed HSE06 takes HSE06's."]}], "barriers_of_the_other_hops_that_were_found,_in_r²SCAN_at_the_lower_cutoff_eV": [1.11, 1.28, 1.45, 1.84, 2.02], "notes": ["In r²SCAN, HSE06, DD-PBE0, HISS and relaxed HSE06, another charge's lowest form lies under the top of every hop that was found, so it may sooner change its charge in a film that has free electrons. Doing so in place may take more."]}], "note_on_the_runs": "A run of rough relaxations has up to four, with the time of all and the steps of the longest.", "run_times": ["rough r²SCAN relaxations of a search, in our DFT code, 15 runs (169 atoms): 354 to 2,971 s each on 4 vCPUs (AMD EPYC, Intel Xeon).", "rough r²SCAN bands, with their saddles and descents, in our DFT code, 33 runs (169 atoms): 173 to 4,992 s each on 4 vCPUs (AMD EPYC, Intel Xeon).", "r²SCAN saddle search and single point, in our DFT code, 3 runs (169 atoms): 410 to 430 s each on 8 vCPUs (AMD EPYC, Intel Xeon).", "single points in HSE06, DD-PBE0, HISS, with the search for lower states, in our DFT code, 6 runs (169 atoms): 42 to 59 s each on one H100.", "HSE06 saddle search and single point, in our DFT code, 3 runs (169 atoms): 31 to 49 s each on one H100.", "r²SCAN relaxation and single point, in our DFT code, 3 runs (169 atoms): 256 to 681 s each on 8 vCPUs (AMD EPYC, Intel Xeon).", "HSE06 relaxation and single point, in our DFT code, 3 runs (169 atoms): 22 to 26 s each on one H100.", "the whole cell's rough r²SCAN force constants, by finite differences, in our DFT code, 6 runs (169 atoms): 196 to 259 s each on one H100.", "single points in r²SCAN, HSE06, DD-PBE0, HISS, with the search for lower states, in our DFT code, 2 runs (169 atoms): 53 to 75 s each on one H100."]}